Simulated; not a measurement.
{"film": "amorphous Ga₂O₃", "defect": "one H in an oxygen vacancy", "series": "Single H atoms in oxygen vacancies in amorphous Ga₂O₃, from site to site", "method": "Plane-wave PAW DFT in our DFT code, at the one k-point (¼, ¼, ¼) and at the film's own fixed lattice. r²SCAN found the structures, with the middle of a smooth cutoff at 330 eV in the searches and then at 540 eV. HSE06, DD-PBE0 and HISS are single points at those structures, at 510 eV. DD-PBE0 has 1/ε∞ = 0.307 of exact exchange, by the film's calculated ε∞, and HISS is a double range-separated hybrid. An even number of electrons was relaxed without spin, and then tested for a lower magnetic state in r²SCAN, but in the hybrids only at saddles with a narrow gap. \"HSE06, relaxed\" is no single point, but has each structure converged again in HSE06. At each charge DFT relaxed starting structures about the site, and for a full shell that stayed there a learned potential proposed more. The lowest form at the site was taken, which needn't be the lowest in the cell. Where hops were searched, it then settled, step by step, into any lower minimum that it reaches with its electrons kept, either over less than 0.2 eV or, if that minimum is no hop away, by a way no higher than its lowest hop. Values are for the settled form unless they say otherwise. Only forms with the H on metal were searched, and a hydroxyl beside trapped electrons may lie lower. Further electrons count as the defect's if a metal within 4.2 Å of the H has a good share of them, so their trap may be a new bond beside it. Some starts at −1 moved metals or an O by 1 to 3 Å to make room for one, and how fast such a form arises is unknown. The learned potential followed up only the first round of those starts, and only where that gave a new or lower form. A hop moves an O or H by over 1.5 Å to another site, or changes what an H is bonded to. It keeps any trapped electrons at every minimum and saddle on its way, and in r²SCAN has a barrier back of at least 0.15 eV. Its barrier is r²SCAN's highest saddle over the start, with no zero-point energy or correction for images. Where it has several, those within 0.1 eV of that one were tested too, and some lower ones, as where its prefactor is large. Its rate adds the waiting time over any of them that lengthens the wait by a quarter or more in some method. An untested one may still be the slowest. A rate is along that one way, and counts no time in any minimum but the start. A hop's end may fall further. A single hop may be undone, so these aren't the activation energies of diffusion. Climbing-image nudged elastic bands (NEBs) ran towards the likeliest neighbouring minima. A saddle was sought at each hump, and any that converged was relaxed down both sides, until saddles, or NEBs with no hump, joined the two ends, or a few rounds had run. The lowest hops found are given, with each sort of end in turn. Rates are from harmonic transition-state theory with quantum modes and no thermal expansion, times Skodje and Truhlar's tunnelling factor for a parabolic barrier. A prefactor is one saddle's rate divided by exp(−barrier/kT), so it includes the zero-point energy, which the barrier leaves out. Every method's rate has r²SCAN's prefactor, in which any other mode within 15 cm⁻¹ of zero counts as 15. The modes are the whole cell's, at the lower cutoff. Structures and charges are r²SCAN's. In, Ga and Zn count as bonded to O within 2.65, 2.35 and 2.5 Å, and to H within 2.45, 2.2 and 2.25. A bond to O is broken or made if it passes that by 0.15 Å on both sides. Coordinates are in Å from the O, the vacant site, the H or the middle of two H.", "film's_making": "The film is modelled by 8 cubic, periodic and stoichiometric cells of 180 atoms, with no surface and no hydrogen of their own. A learned potential cooled each from a melt, at 10 K/ps from 1,900 to 700 K, at no pressure. r²SCAN relaxed the cells to zero pressure, though a cube keeps a shear stress of about 1 GPa, and aged them: it put a vacancy (neutral, and +2) or a proton at each O, or a hydride beside each metal atom, relaxed, undid that and relaxed again, and kept any form that was over 0.04 eV lower with no O–O or metal–metal bond. A wider search can still find lower ones. A sputtered or ALD film isn't made so, and its structure may differ.", "known_errors": "At 34 sites r²SCAN's search was repeated with twice the effort and another seed. Of their 50 lowest barriers, 37 stayed within 0.05 eV. The rest moved by a median of 24%, and three several-fold, mostly as the defect began in another form. At the full cutoff and with opposite finite differences, 12 hops' r²SCAN prefactors moved by 0.08 of a decade (root mean square; 20%), but the harmonic approximation itself wasn't tested. Converged again in cells eight times as large, in r²SCAN at the lower cutoff, 61 barriers moved by 0.10 eV (root mean square; 12% of their mean), and most where the defect rearranges the film widely. Nine more had saddles whose filled level lay over r²SCAN's conduction edge or within 0.3 eV of it, and at least four of those ionised. Even with their electrons kept at the defect, the nine fell by 25% on average (17% in HSE06 at those structures), and two by over 75%. At the same structures, 31 r²SCAN barriers differed in VASP by 0.05 eV (root mean square; 6%). Against the RPA at the same structures, 36 barriers of defects with H were on average 12% lower in r²SCAN, and 7 to 8% in HSE06 and DD-PBE0, while HISS's scattered by 12%. For 24 of bare vacancies, the root mean square difference was 5% in HSE06 and DD-PBE0, 10% in r²SCAN and 14% in HISS.", "lab_check": "We found no measured barrier or rate that is known to be this defect's, so these values are unchecked. Models of films' anneals and transistors' drift that were built on like calculations have missed their tests against measurements.", "cell": {"atoms": "Ga72 O108", "side_Å": 12.8, "film's_density_g/cm³": 5.26}, "site": "cell 7, site 179 (Ga3), an O that was chosen at random, apart from its cell's others", "charges": [{"charge": "+1", "start": {"vacant_O_site_in_the_perfect_film": {"its_metals_(and_how_many_O_each_has)": "Ga at 1.86 Å (4 O), Ga at 1.86 Å (4 O), Ga at 1.89 Å (4 O)", "Bader_charge_e": -1.34, "electron's_potential_energy_over_the_mean_at_O_eV": -0.25}, "hydrogen_is": "H on metal", "hydrogen": [{"nearest_O_Å": 2.657, "its_metals": "Ga at 1.69 Å (3 O), Ga at 1.79 Å (3 O)", "Bader_charge_e": -0.46}]}, "search": "36 relaxations at neighbouring places, 21 NEBs and 29 saddles", "hops": [{"hop": "from H on metal to a hydroxyl", "saddles_on_the_way": 2, "H_moves_Å": [2.01], "film's_change": {"furthest_move": "Ga by 0.83 Å", "move_over_0.5_Å": "1 Ga", "bonds_broken": "1 Ga–O", "bonds_made": "1 Ga–O"}, "saddle": {"its_unstable_mode_moves_most": "H", "hydrogen": [{"nearest_O_Å": 1.503, "its_metals": "Ga at 1.92 Å (3 O), Ga at 2.14 Å (3 O)", "Bader_charge_e": 0.0}], "atoms_within_3.5_Å_of_the_moving_H_xyz": "H 0.00 0.00 0.00; O -1.44 0.41 -0.14; Ga 0.67 -1.11 1.41; Ga 2.06 0.49 -0.31; O 0.41 1.80 -1.42; O -0.48 -0.32 2.60; Ga -2.06 0.44 1.70; O 0.17 -1.37 -2.40; Ga -1.44 2.12 -1.23; O -0.09 -2.76 0.91; Ga 0.01 -2.70 -1.08; Ga -2.35 -0.69 -1.64; O -1.75 -2.28 -0.89; O 2.07 2.14 0.61; O 2.30 -1.37 2.19; O 2.76 0.38 -2.08", "imaginary_wavenumber_cm⁻¹": 1291}, "end": {"hydrogen_is": "a hydroxyl", "hydrogen": [{"nearest_O_Å": 0.978, "next_O_Å": 2.02, "between_those_O_Å": 2.6, "nearest_O's_metals": "Ga at 1.97 Å (5 O), Ga at 2.08 Å (5 O), Ga at 2.22 Å (5 O)", "Bader_charge_e": 0.59}], "trapped_electrons": {"of_the_highest_filled_level": "Ga with 3 O has 16% (and gains 0.60 e), Ga with 3 O has 15% (and gains 0.64 e)", "closest_of_those_metals": "Ga–Ga at 2.57 Å, against 3.23 in the perfect film"}}, "end_over_the_start_eV": {"r²SCAN": 0.05, "HSE06": -0.05, "DD-PBE0": -0.03, "HISS": 0.04, "HSE06, relaxed": -0.05}, "barrier_eV": {"r²SCAN": 1.32, "HSE06": 1.37, "DD-PBE0": 1.46, "HISS": 1.64, "HSE06, relaxed": 1.37}, "barrier's_range_across_methods": {"eV": 0.32, "percent_of_their_mean": 22}, "zero-point_change_eV": -0.1, "rates": {"100 °C": {"prefactor_THz": 730.0, "log10_of_the_rate_per_second": {"r²SCAN": -3.0, "HSE06": -3.6, "DD-PBE0": -4.9, "HISS": -7.3, "HSE06, relaxed": -3.6}, "range_in_decades": 4.3, "H's_rate_over_D's": 4.3}, "250 °C": {"prefactor_THz": 190.0, "log10_of_the_rate_per_second": {"r²SCAN": 1.5, "HSE06": 1.1, "DD-PBE0": 0.2, "HISS": -1.5, "HSE06, relaxed": 1.1}, "range_in_decades": 3.1, "H's_rate_over_D's": 2.3}, "400 °C": {"prefactor_THz": 120.0, "log10_of_the_rate_per_second": {"r²SCAN": 4.2, "HSE06": 3.8, "DD-PBE0": 3.1, "HISS": 1.8, "HSE06, relaxed": 3.8}, "range_in_decades": 2.4, "H's_rate_over_D's": 1.8}}}, {"hop": "from H on metal to a hydroxyl", "saddles_on_the_way": 2, "H_moves_Å": [2.09], "film's_change": {"furthest_move": "Ga by 0.73 Å", "move_over_0.5_Å": "1 Ga", "bonds_broken": "1 Ga–O", "bonds_made": "1 Ga–O"}, "saddle": {"its_unstable_mode_moves_most": "H", "hydrogen": [{"nearest_O_Å": 1.534, "its_metals": "Ga at 1.78 Å (3 O)", "Bader_charge_e": 0.0}], "atoms_within_3.5_Å_of_the_moving_H_xyz": "H 0.00 0.00 0.00; O -0.30 1.24 -0.85; Ga 1.76 0.00 0.22; Ga 0.09 -1.44 1.70; O -2.40 0.00 0.25; O 1.58 1.68 1.09; O -0.42 -1.82 -1.94; O 2.23 -0.08 -1.60; Ga -2.16 1.62 -0.77; Ga 1.03 -0.92 -2.66; Ga 1.00 2.93 -0.13; O -1.05 -0.68 2.91; Ga -0.61 -3.22 -0.70; Ga -0.12 1.96 -2.73; O -0.65 -3.10 1.26; Ga -2.99 -1.15 -1.19; Ga -2.68 0.02 2.12; O 3.31 -0.80 0.76", "imaginary_wavenumber_cm⁻¹": 1302}, "end": {"hydrogen_is": "a hydroxyl", "hydrogen": [{"nearest_O_Å": 0.97, "next_O_Å": 2.14, "between_those_O_Å": 2.58, "nearest_O's_metals": "Ga at 1.94 Å (5 O), Ga at 2.02 Å (5 O)", "Bader_charge_e": 0.58}], "trapped_electrons": {"of_the_highest_filled_level": "Ga with 3 O has 18% (and gains 0.65 e), Ga with 3 O has 16% (and gains 0.62 e)", "closest_of_those_metals": "Ga–Ga at 2.51 Å, against 3.23 in the perfect film"}}, "end_over_the_start_eV": {"r²SCAN": -0.12, "HSE06": -0.21, "DD-PBE0": -0.21, "HISS": -0.19, "HSE06, relaxed": -0.21}, "barrier_eV": {"r²SCAN": 1.33, "HSE06": 1.37, "DD-PBE0": 1.44, "HISS": 1.57, "HSE06, relaxed": 1.37}, "barrier's_range_across_methods": {"eV": 0.24, "percent_of_their_mean": 17}, "zero-point_change_eV": -0.07, "rates": {"100 °C": {"prefactor_THz": 230.0, "log10_of_the_rate_per_second": {"r²SCAN": -3.7, "HSE06": -4.1, "DD-PBE0": -5.0, "HISS": -6.8, "HSE06, relaxed": -4.1}, "range_in_decades": 3.2, "H's_rate_over_D's": 4.1}, "250 °C": {"prefactor_THz": 69.0, "log10_of_the_rate_per_second": {"r²SCAN": 1.0, "HSE06": 0.7, "DD-PBE0": 0.0, "HISS": -1.3, "HSE06, relaxed": 0.7}, "range_in_decades": 2.3, "H's_rate_over_D's": 2.2}, "400 °C": {"prefactor_THz": 45.0, "log10_of_the_rate_per_second": {"r²SCAN": 3.7, "HSE06": 3.4, "DD-PBE0": 2.9, "HISS": 1.9, "HSE06, relaxed": 3.4}, "range_in_decades": 1.8, "H's_rate_over_D's": 1.8}}}, {"hop": "from H on metal to a hydroxyl", "saddles_on_the_way": 2, "H_moves_Å": [2.61], "film's_change": {"furthest_move": "Ga by 1.53 Å", "move_over_0.5_Å": "6 Ga and 7 O", "bonds_broken": "8 Ga–O", "bonds_made": "5 Ga–O"}, "saddle": {"its_unstable_mode_moves_most": "H", "hydrogen": [{"nearest_O_Å": 1.377, "next_O_Å": 2.42, "between_those_O_Å": 2.62, "nearest_O's_metals": "Ga at 1.84 Å (4 O), Ga at 1.86 Å (4 O)", "its_metals": "Ga at 1.89 Å (3 O), Ga at 2.05 Å (3 O)", "Bader_charge_e": -0.01}], "atoms_within_3.5_Å_of_the_moving_H_xyz": "H 0.00 0.00 0.00; O 0.49 -0.09 1.28; Ga 0.70 1.30 -1.18; Ga -1.05 -1.06 -1.41; Ga -1.06 -0.80 1.96; O 2.29 0.58 -0.51; Ga 2.31 -1.26 -0.23; O -1.67 -1.97 0.74; O 0.97 -2.52 0.33; O -2.13 0.67 2.02; O 0.54 2.98 -0.29; Ga 1.01 0.94 2.74; O -2.91 -1.02 -1.34; O -0.70 -2.90 -1.60; O -1.26 -0.35 -3.21; O 1.31 1.26 -2.96", "imaginary_wavenumber_cm⁻¹": 1332}, "end": {"hydrogen_is": "a hydroxyl", "hydrogen": [{"nearest_O_Å": 1.003, "next_O_Å": 1.67, "between_those_O_Å": 2.66, "nearest_O's_metals": "Ga at 1.89 Å (4 O), Ga at 2.00 Å (5 O)", "Bader_charge_e": 0.62}], "trapped_electrons": {"of_the_highest_filled_level": "Ga with 3 O has 22% (and gains 0.65 e), Ga with 3 O has 19% (and gains 0.58 e)", "closest_of_those_metals": "Ga–Ga at 2.58 Å, against 3.48 in the perfect film"}}, "end_over_the_start_eV": {"r²SCAN": -0.45, "HSE06": -0.56, "DD-PBE0": -0.52, "HISS": -0.41, "HSE06, relaxed": -0.56}, "barrier_eV": {"r²SCAN": 1.7, "HSE06": 1.78, "DD-PBE0": 1.9, "HISS": 2.11, "HSE06, relaxed": 1.78}, "barrier's_range_across_methods": {"eV": 0.41, "percent_of_their_mean": 22}, "zero-point_change_eV": -0.14, "rates": {"100 °C": {"prefactor_THz": 19000.0, "log10_of_the_rate_per_second": {"r²SCAN": -6.6, "HSE06": -7.7, "DD-PBE0": -9.4, "HISS": -12.2, "HSE06, relaxed": -7.7}, "range_in_decades": 5.6, "H's_rate_over_D's": 4.6}, "250 °C": {"prefactor_THz": 4200.0, "log10_of_the_rate_per_second": {"r²SCAN": -0.7, "HSE06": -1.5, "DD-PBE0": -2.7, "HISS": -4.7, "HSE06, relaxed": -1.5}, "range_in_decades": 4.0, "H's_rate_over_D's": 2.3}, "400 °C": {"prefactor_THz": 2400.0, "log10_of_the_rate_per_second": {"r²SCAN": 2.7, "HSE06": 2.1, "DD-PBE0": 1.1, "HISS": -0.4, "HSE06, relaxed": 2.1}, "range_in_decades": 3.1, "H's_rate_over_D's": 1.8}}, "notes": ["Its prefactor is unusually large, as the modes are much softer at the saddle. The harmonic rate may be too high, or another of its saddles may limit it."]}]}], "note_on_the_runs": "A run of rough relaxations has up to four, with the time of all and the steps of the longest.", "run_times": ["rough r²SCAN relaxations of a search, in our DFT code, 9 runs (180 atoms): 412 to 640 s each on 8 vCPUs (AMD EPYC).", "rough r²SCAN bands, with their saddles and descents, in our DFT code, 21 runs (180 atoms): 161 to 1,864 s each on 8 vCPUs (AMD EPYC).", "r²SCAN saddle search and single point, in our DFT code, 3 runs (180 atoms): 329 to 413 s each on 8 vCPUs (AMD EPYC).", "single points in HSE06, DD-PBE0, HISS, with the search for lower states, in our DFT code, 6 runs (180 atoms): 42 to 55 s each on one H200.", "HSE06 saddle search and single point, in our DFT code, 3 runs (180 atoms): 23 to 31 s each on one H200.", "r²SCAN relaxation and single point, in our DFT code, 3 runs (180 atoms): 298 to 305 s each on 8 vCPUs (AMD EPYC).", "HSE06 relaxation and single point, in our DFT code, 3 runs (180 atoms): 22 to 28 s each on one H200.", "the whole cell's rough r²SCAN force constants, by finite differences, in our DFT code, 4 runs (180 atoms): 177 to 191 s each on one H200."]}